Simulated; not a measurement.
{"formula": "La2Cr2Si2N", "space_group": "C2/m", "property": "Bader charges", "method": {"name": "r²SCAN, with Bader's analysis of the density", "program": "our DFT code", "known_error": "In our tests on over 100 crystals, our DFT code's and VASP's mean charges of an element differed by 0.01 e in the median, and by about 0.3 e at most, in perchlorates, where our DFT code's match a calculation with all the electrons."}, "notes": ["A Bader charge is not an oxidation state: in a salt it's usually smaller, and in an alloy it also counts how the atoms share the space.", "Our own script averages the atoms' charges, and gives any maximum of the density on a bond between two like atoms of a non-metal or metalloid to those atoms.", "Electrons between the atoms, as in an electride, count as an atom's unless the density has a maximum there.", "The remaining notes are on the crystal's structure and ground state.", "r²SCAN can give a metal moments that are too large, or that the real one lacks, and can choose the wrong order."], "caution": "The crystal's structure or ground state is in some doubt; see the notes after the results.", "structure": {"cell": {"a": 11.324, "b": 3.976, "c": 7.393, "beta": 128.48}, "sites": [["La", "4i", 0.4319, 0, 0.7133], ["Cr", "4i", 0.2021, 0, 0.0799], ["Si", "4i", 0.137, 0, 0.681], ["N", "2a", 0, 0, 0]], "relaxed_in": "r²SCAN", "starting_structure": "a guess, made by putting other elements into a known structure and scaling its cell"}, "values": {"mean_charges_e": {"La": 1.49, "Cr": 0.61, "Si": -1.24, "N": -1.72}, "mean_basin_volumes_Å3": {"La": 21.4, "Cr": 13.6, "Si": 23.4, "N": 13.7}}, "ground_state": {"method": "r²SCAN", "program": "our DFT code", "energy_above_hull_meV_per_atom": 34, "magnetic_order": "antiferromagnetic"}, "notes_on_the_results": {"notes": ["The remaining notes are on the crystal's structure and ground state.", "The crystal's relaxation moved far from the starting structure."]}, "run_times": {"this_property": ["Our DFT code, r²SCAN single point with Bader charges (7 atoms, 756 k-points, spin-polarised): 49 s on 16 vCPUs (AMD EPYC)."]}}